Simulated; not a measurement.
{"title": "B dissolved in ordered Ta₄N₃, between its sites and at its vacancies", "series": ["B in conducting nitrides, at vacancies", "B in conducting nitrides, between the sites", "Light impurities in ordered Ta₄N₃, at N vacancies", "Light impurities in ordered Ta₄N₃, between the sites"], "method": "Plane-wave PAW DFT in VASP 6.6.1, in a neutral periodic cell of the ideal crystal, of fixed size, with no spin–orbit coupling. The supercells have no spin, though PBEsol tested the guest's main structures for a moment. The learned potentials PET-MAD-S 1.6 and PET-OMat-S 1.0 proposed structures and shaped the optimiser's steps, and give none of the values. r²SCAN relaxed them with quicker settings: a coarse 2×2×2 k-mesh, a smearing of 0.2 eV, a cutoff of 400 eV, and softer PAW datasets, some with fewer semicore shells. Those also gave the guest's force constants, by central differences with the host held still. Its final energies are single points at 500 eV, with the recommended or harder datasets, on a 5×5×5 mesh in the coarse mesh's density (Harris's energy), extrapolated from a smearing of 0.1 eV to none. For those each structure was given any symmetry that it had within 0.1 Å, and stretched to those datasets' lattice, which was relaxed at 800 eV. r²SCAN+rVV10, PBEsol and RPBE gave single points at those structures on the coarse mesh, stretched to each one's own lattice (for r²SCAN+rVV10 only to first order, by the pressure), and take r²SCAN's correction for the mesh and its force constants. Each relaxed its own gases and elements.", "search": "Each potential relaxed the guest from starts all over the crystal and within 2.8 Å of each vacancy, and shook the lowest forms. Forms with a neighbour of another element in the vacancy, and the guest at that neighbour's site, were also sought. r²SCAN screened the unlike low ones by single points, and relaxed the likeliest. A lower form can be missed, and the guest meets no other defect or guest. Twenty random cases were searched again, harder and from another seed but with the same potentials. They gave no lower interstitial, and one trap that was 0.04 eV lower. ", "definitions": "A solution energy is that of putting one guest atom in the crystal, in the lowest form found, and is positive where that costs energy. It's static unless it has the zero-point energies, of the guest and the gas alone. At a vacancy the guest may take the empty site or lie beside it, and the removed atom joins its own pure element (N₂ gas), so those energies are lower in a crystal that is poor in that element, and the sites are not for one equilibrium. A binding energy is that gained when an interstitial guest meets a vacancy that is already there. A solubility is the guests per host atom in equilibrium with 1 bar of each named gas, for an ideal gas and guests that don't meet. Above about −2 it only says how far the guest's activity must fall for the solution to be dilute, and any compound that the guest forms with the host would cap it. Values at a temperature count the guest's own harmonic vibrations and its equivalent places, but not the host's vibrations, expansion, melting or changes of phase, which can be worth a decade or two. A relaxation volume is the defect's swelling of the crystal at a fixed shape: the rise in the cell's pressure times its volume, over the bulk modulus for an even scaling of the perfect crystal. A free crystal's can differ much where the crystal is anisotropic or its atoms shift under pressure, and a small one even in sign. The strain energy is roughly what the even swelling would release, and hasn't been taken off.", "known_errors": "We found no sound measurement for this sort of guest and host, so these values are unchecked. In tests, a still finer mesh moved solution and binding energies by up to 0.07 eV (6%) in eight cases, harder datasets at 600 eV by up to 0.04 eV (1%) in six, and a self-consistent density moved five solution energies by up to 0.03 eV (1%). Seventeen metals' vacancies were within 3% of a second program's. The fine mesh's own correction can be 0.6 eV (20 to 60%), so the other methods, which borrow it, aren't wholly independent. The cell's size wasn't tested. Relaxation volumes come from the coarse mesh, and were up to 12% off for five interstitials, and probably about 20% for copper's vacancy, though one doubtful test gave 50%.", "host": {"name": "ordered Ta₄N₃", "structure": "Nb₄N₃ type, which is rock salt with ordered vacancies on a quarter of the nitrogen sites", "space_group": "I4/mmm (139)", "r²SCAN lattice constants, Å": [4.386, 4.386, 8.591], "r²SCAN bulk modulus, under a uniform stretch with no relaxation, GPa": 327, "supercell": "112 sites, about 12 Å or more from their images", "formation energy, eV per atom": {"r²SCAN": -1.03, "r²SCAN+rVV10": -1.1, "PBEsol": -1.1, "RPBE": -0.75}, "r²SCAN mean Bader charges, e": {"Ta": 1.38, "N": -1.84}}, "forms": {"as an interstitial": {"solution energy, eV": {"from α-rhombohedral B": {"static": {"r²SCAN": -0.64, "r²SCAN+rVV10": -0.66, "PBEsol": -0.77, "RPBE": -0.67}}, "from B₂H₆, leaving H₂": {"static": {"r²SCAN": -0.52, "r²SCAN+rVV10": -0.63, "PBEsol": -0.72, "RPBE": -0.53}, "with zero-point energies": {"r²SCAN": -0.82, "r²SCAN+rVV10": -0.94, "PBEsol": -1.02, "RPBE": -0.83}}}, "agreement": "r²SCAN, r²SCAN+rVV10, PBEsol and RPBE put the static solution energy from α-rhombohedral B from -0.77 to -0.64 eV, a spread of 20% of r²SCAN's value.", "log₁₀ of the solubility in this form": {"under B₂H₆ and H₂": {"100 °C": {"r²SCAN": 13.5, "r²SCAN+rVV10": 15.0, "PBEsol": 16.1, "RPBE": 13.6}, "400 °C": {"r²SCAN": 9.3, "r²SCAN+rVV10": 10.2, "PBEsol": 10.7, "RPBE": 9.4}, "800 °C": {"r²SCAN": 7.5, "r²SCAN+rVV10": 8.0, "PBEsol": 8.3, "RPBE": 7.5}}}, "r²SCAN's lowest form": {"form": "The guest lies 1.98 Å from the nearest site, which is one of Ta.", "guest's nearest atoms' distances, Å": {"Ta": [2.15, 2.15, 2.24, 2.24, 2.24, 2.24]}, "guest's Bader charge, e": -1.57, "guest's Bader volume, Å³": 10.6, "quanta of the guest's vibrations, meV": [84, 84, 102], "relaxation volume, Å³": 4.9, "strain energy of the fixed cell, eV": 0.02, "atoms around the guest (x y z from it, Å)": "Ta 0.00 0.00 2.15; Ta 0.00 0.00 -2.15; Ta 2.24 0.00 0.00; Ta 0.00 -2.24 0.00; Ta 0.00 2.24 0.00; Ta -2.24 0.00 0.00; N 2.20 0.00 2.15; N 2.20 0.00 -2.15; N 0.00 -2.20 -2.15; N 0.00 2.20 2.15; N 0.00 -2.20 2.15; N 0.00 2.20 -2.15; N -2.20 0.00 -2.15; N -2.20 0.00 2.15; N 2.19 -2.19 0.00; N 2.19 2.19 0.00; N -2.19 2.19 0.00; N -2.19 -2.19 0.00"}}, "at the N vacancy": {"site": "N has 2 kinds of site, and its lowest vacancy found is on the Wyckoff site 4d with or without the guest.", "lone vacancy's formation energy, eV": {"r²SCAN": 1.89, "r²SCAN+rVV10": 2.06, "PBEsol": 2.02, "RPBE": 1.22}, "solution energy, with the making of the vacancy, eV": {"from α-rhombohedral B": {"static": {"r²SCAN": 1.1, "r²SCAN+rVV10": 1.25, "PBEsol": 1.36, "RPBE": 0.55}}, "from B₂H₆, leaving H₂": {"static": {"r²SCAN": 1.23, "r²SCAN+rVV10": 1.29, "PBEsol": 1.42, "RPBE": 0.69}, "with zero-point energies": {"r²SCAN": 0.92, "r²SCAN+rVV10": 0.98, "PBEsol": 1.12, "RPBE": 0.39}}}, "binding energy, eV": {"static": {"r²SCAN": 0.15, "r²SCAN+rVV10": 0.14, "PBEsol": -0.12, "RPBE": 0.0}, "with zero-point energies": {"r²SCAN": 0.15, "r²SCAN+rVV10": 0.14, "PBEsol": -0.12, "RPBE": 0.0}}, "agreement": "r²SCAN, r²SCAN+rVV10, PBEsol and RPBE put the static binding energy from -0.12 to 0.15 eV, a spread of 180% of r²SCAN's value, and differ on its sign.", "log₁₀ of the vacancies per host atom that would trap half of the guests": {"100 °C": {"r²SCAN": -3.5, "r²SCAN+rVV10": -3.3, "PBEsol": 0.1, "RPBE": -1.4}, "400 °C": {"r²SCAN": -2.6, "r²SCAN+rVV10": -2.5, "PBEsol": -0.6, "RPBE": -1.4}, "800 °C": {"r²SCAN": -2.1, "r²SCAN+rVV10": -2.1, "PBEsol": -0.9, "RPBE": -1.4}}, "in r²SCAN": {"form": "The guest lies 1.97 Å from the nearest site, which is one of Ta. Site with no atom of its own within 0.7 Å: N (3.1 Å from the guest).", "guest's nearest atoms' distances, Å": {"Ta": [2.15, 2.16, 2.23, 2.23, 2.25, 2.25]}, "guest's Bader charge, e": -1.58, "guest's Bader volume, Å³": 10.5, "quanta of the guest's vibrations, meV": [83, 86, 101], "relaxation volume, Å³": 2.3, "strain energy of the fixed cell, eV": 0.0, "atoms around the guest (x y z from it, Å)": "Ta -0.07 0.00 2.14; Ta -0.10 0.00 -2.16; Ta -0.02 -2.23 0.00; Ta -0.02 2.23 0.00; Ta -2.24 0.00 -0.15; Ta 2.25 0.00 0.00; N 2.14 0.00 -2.15; N -2.22 0.00 2.08; N 2.16 0.00 2.16; N 0.00 2.20 2.15; N 0.00 -2.20 2.15; N 0.02 -2.23 -2.14; N 0.02 2.23 -2.14; N 2.18 -2.19 0.02; N 2.18 2.19 0.02; N -2.20 2.21 0.05; N -2.20 -2.21 0.05"}}}, "run_times": ["a perfect crystal, relaxed in r²SCAN in VASP, 4 runs (1 to 12 atoms): 60 to 3,399 s each on 32 vCPUs (AMD EPYC, Intel Xeon).", "a perfect crystal, relaxed in PBEsol in VASP, 3 runs (1 to 12 atoms): 65 to 1,309 s each on 32 vCPUs (AMD EPYC, Intel Xeon).", "a perfect crystal, relaxed in RPBE in VASP, 3 runs (1 to 12 atoms): 53 to 1,514 s each on 32 vCPUs (AMD EPYC).", "a perfect crystal, relaxed in r²SCAN+rVV10 in VASP, 3 runs (1 to 12 atoms): 73 to 2,271 s each on 32 vCPUs (AMD EPYC, Intel Xeon).", "a reference gas, relaxed in r²SCAN in VASP, with its vibrations, 3 runs (2 to 8 atoms): 197 to 926 s each on 16 vCPUs (AMD EPYC).", "a reference gas, relaxed in PBEsol in VASP, with its vibrations, 3 runs (2 to 8 atoms): 131 to 347 s each on 16 vCPUs (AMD EPYC).", "a reference gas, relaxed in RPBE in VASP, with its vibrations, 3 runs (2 to 8 atoms): 90 to 338 s each on 16 vCPUs (AMD EPYC).", "a reference gas, relaxed in r²SCAN+rVV10 in VASP, with its vibrations, 3 runs (2 to 8 atoms): 550 to 2,376 s each on 16 vCPUs (AMD EPYC).", "single points in r²SCAN and r²SCAN+rVV10 in VASP, with Bader charges by critic2, and r²SCAN's levels on the fine mesh, 5 runs (111 to 113 atoms): 2,156 to 8,210 s each on 32 vCPUs (AMD EPYC).", "a PBEsol single point in VASP, on the coarse mesh, 5 runs (111 to 113 atoms): 596 to 997 s each on 16 vCPUs (AMD EPYC, Intel Xeon).", "a RPBE single point in VASP, on the coarse mesh, 5 runs (111 to 113 atoms): 631 to 968 s each on 16 vCPUs (AMD EPYC, Intel Xeon).", "a search for forms and paths with the learned potential PET-MAD-S 1.6, which only proposes structures (113 atoms): 3,818 s on 8 vCPUs (Intel Xeon).", "a search for forms and paths with the learned potential PET-OMat-S 1.0, which only proposes structures (113 atoms): 2,980 s on 8 vCPUs (AMD EPYC).", "the choice of the next runs, with any further paths from the learned potential PET-MAD-S 1.6, 15 runs: 3 to 821 s each on 4 vCPUs (AMD EPYC, Intel Xeon).", "a r²SCAN single point in VASP, to screen a proposed structure, 134 runs (111 to 113 atoms): 452 to 1,947 s each on 16 vCPUs (AMD EPYC, Intel Xeon).", "a r²SCAN relaxation in VASP, with the guest's force constants, 4 runs (112 to 113 atoms): 2,361 to 4,422 s each on 32 vCPUs (AMD EPYC).", "a r²SCAN search for a saddle in VASP, with the guest's force constants and a descent to its ends, 10 runs (113 atoms): 3,214 to 12,867 s each on 32 vCPUs (AMD EPYC, Intel Xeon).", "a r²SCAN search for a saddle in VASP, from an elastic band, with the guest's force constants and a descent to its ends, 2 runs (113 atoms): 5,344 to 6,384 s each on 32 vCPUs (AMD EPYC, Intel Xeon).", "PBEsol single points in VASP, with and without spin, 3 runs (112 to 113 atoms): 1,462 to 3,650 s each on 16 vCPUs (AMD EPYC, Intel Xeon).", "a search for single sites' forms with the learned potential PET-MAD-S 1.6, which only proposes structures (111 atoms): 581 s on 4 vCPUs (Intel Xeon).", "a search for single sites' forms with the learned potential PET-OMat-S 1.0, which only proposes structures (111 atoms): 325 s on 4 vCPUs (Intel Xeon).", "a r²SCAN relaxation in VASP (111 atoms): 3,495 s on 32 vCPUs (Intel Xeon).", "a search for the guest's forms at a vacancy with the learned potential PET-MAD-S 1.6, which only proposes structures, 2 runs (112 atoms): 312 to 647 s each on 8 vCPUs (AMD EPYC, Intel Xeon).", "a search for the guest's forms at a vacancy with the learned potential PET-OMat-S 1.0, which only proposes structures (112 atoms): 148 s on 8 vCPUs (Intel Xeon)."]}